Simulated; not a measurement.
{"formula": "Cu3TaTe3Se", "space_group": "R3m", "property": "Raman spectrum", "method": {"name": "harmonic modes at Γ, from force constants by displacements in r²SCAN+rVV10, and Born charges and Raman tensors by perturbation theory in r²SCAN, with Placzek's formula for a powder's areas at 532 nm and 300 K, off resonance", "program": "The DFT code, with our own scripts for the modes, their symmetries and their areas", "known_error": "In our tests on 40 insulators, half of 110 measured Raman lines were met within 1.4%, and nine in ten within 7%; the line of largest area was the one that is measured strongest in 8 of 10 crystals (whose spectra we took from memory), and no efficiency was set against a measured one."}, "notes": ["Strongest means of largest area. Widths aren't calculated, and a narrow line may stand taller.", "Only a few kinds of bond are examined in naming a mode's motion, so it may also stretch others.", "Polar modes are given at their transverse frequencies, with only the Raman area that is scattered within about 15 cm⁻¹ of those. Their longitudinal and oblique waves scatter at other frequencies, and are left out of the lines, the total and the shares.", "Copper's filled 3d levels lie too high in r²SCAN, which often makes the gap far too narrow, so the electrons' response may be several times too large.", "Stability away from Γ wasn't calculated.", "The values leave out spin–orbit coupling.", "The remaining notes are on the crystal's structure and ground state.", "r²SCAN+rVV10 puts Cu's and Ag's filled d levels too high, so such a compound's gap is typically 0.6 to 1.1 eV too narrow, and can close."], "caution": "Some of these results are doubtful; see the notes after them.", "values": {"lines_allowed_by_symmetry": 12, "strongest_line_cm-1": 193, "strongest_line_percent_of_area": 55, "strongest_line_efficiency_1e-9_per_cm_per_sr": 6700, "total_efficiency_1e-9_per_cm_per_sr": 12000, "lines": [{"frequency_cm-1": 68, "symmetry": "E", "area_percent_of_strongest": 1, "kinetic_energy_and_motion": "Te 44%, Cu 43%"}, {"frequency_cm-1": 100, "symmetry": "A1", "area_percent_of_strongest": 14, "kinetic_energy_and_motion": "Te 39%, Ta 35%, Se 17%"}, {"frequency_cm-1": 101, "symmetry": "E", "area_percent_of_strongest": 22, "kinetic_energy_and_motion": "Te 53%, Ta 21%, Cu 18%"}, {"frequency_cm-1": 137, "symmetry": "A1", "area_percent_of_strongest": 1, "kinetic_energy_and_motion": "Cu 89%"}, {"frequency_cm-1": 139, "symmetry": "E", "area_percent_of_strongest": 3, "kinetic_energy_and_motion": "Cu 82%, Ta 15%"}, {"frequency_cm-1": 143, "symmetry": "E", "area_percent_of_strongest": 33, "kinetic_energy_and_motion": "Te 74%, Se 17%"}, {"frequency_cm-1": 170, "symmetry": "E", "area_percent_of_strongest": "<1", "kinetic_energy_and_motion": "Cu 58%, Te 28%"}, {"frequency_cm-1": 170, "symmetry": "A1", "area_percent_of_strongest": "<1", "kinetic_energy_and_motion": "Cu 69%, Te 30%"}, {"frequency_cm-1": 182, "symmetry": "E", "area_percent_of_strongest": 2, "kinetic_energy_and_motion": "Cu 53%, Se 40%; stretches Cu–Se"}, {"frequency_cm-1": 193, "symmetry": "A1", "area_percent_of_strongest": 100, "kinetic_energy_and_motion": "Te 81%"}, {"frequency_cm-1": 229, "symmetry": "E", "area_percent_of_strongest": "<1", "kinetic_energy_and_motion": "Te 46%, Ta 40%"}, {"frequency_cm-1": 268, "symmetry": "A1", "area_percent_of_strongest": 4, "kinetic_energy_and_motion": "Se 62%, Ta 31%; stretches Ta–Se"}], "optical_modes_by_where_symmetry_allows_them": {"Raman and infrared": "5A1 + 7E", "neither Raman nor infrared": "2A2"}, "mean_electronic_permittivity": 8.34}, "structure": {"cell": {"a": 8.21, "c": 10.213}, "sites": [["Cu", "9b", 0.1645, 0.8355, 0], ["Ta", "3a", 0, 0, 0.1674], ["Te", "9b", 0.1757, 0.8243, 0.2537], ["Se", "3a", 0, 0, 0.9283]], "relaxed_in": "r²SCAN+rVV10", "starting_structure": "a guess, made by putting other elements into another crystal's structure, and relaxing or resizing it with learned potentials"}, "ground_state": {"method": "r²SCAN+rVV10", "program": "dft", "energy_above_hull_meV_per_atom": 2, "magnetic_order": "none"}, "notes_on_the_results": {"notes": ["In the vibration at 193 cm⁻¹, with the largest move of an atom taken as 0.1 Å, the first-order changes of length include +0.05 Å for Ta–Se (2.44 Å long), +0.04 to +0.05 Å for Cu–Te (2.58 to 2.60 Å long) and +0.11 Å for Ta–Te (2.65 Å long).", "With a least direct gap of only 1.79 eV in r²SCAN+rVV10, the Raman strengths are rough, and in our test a gap of 1.2 eV gave ZnO the wrong strongest line. They grow fast as a gap narrows, so any error in the gap shows in them, and a laser of 2.33 eV that is near the real gap, or above it, gives other strengths, by resonance."]}, "run_times": {"this_property": ["r²SCAN+rVV10 finite-difference Γ-point phonons with their ground state (8 atoms, 108 k-points): 70 s on 16 vCPUs (Intel Xeon).", "r²SCAN DFPT permittivity and Born charges with their ground state (8 atoms, 108 k-points, further k-points of its own for the field's response): 21 s on 16 vCPUs (AMD EPYC).", "r²SCAN DFPT Raman tensors and χ⁽²⁾ with their ground state (8 atoms, 4×4×4 k-mesh, 7×7×7 k-mesh for the density and further k-points of its own for the field's response): 2.3 min on 16 vCPUs (AMD EPYC).", "Together these used 61 vCPU-minutes."]}}